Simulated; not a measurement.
{"reaction": "Nb(CH3O)Cl4 + CH3OH → Nb(CH3O)2Cl3 + HCl", "what": "Protolysis in the gas: the CH3O of CH3OH takes the place of Cl on Nb, and that leaves with its H.", "about": "One reaction of two uncharged molecules in the gas. The first is a precursor for atomic layer or chemical vapour deposition, a fragment of one or the product of its earlier exchanges, and the other a co-reactant, etchant, by-product or radical that it may meet. Such reactions run where doses overlap, and are only analogues of those on a surface. The reaction was listed by rule, so the same pair may react faster in another way, and its molecules may never have been made. Each is taken as a monomer, though some, such as BH3 and many of Al's, dimerise. Formulas show which atoms are joined, and no multiple bonds.", "method": {"program": "PySCF 2.15.1, in Gaussian basis sets with density fitting. Elements beyond Kr have scalar-relativistic core potentials, and lighter ones no relativity.", "search": "The learned potential OrbMol-v2 searched each molecule's shapes, conformers and spins. It sought the path from random guesses with the bonds half made, and by drawing the free molecules together, and followed each saddle down on both sides. Isomers of one complex are taken to interconvert freely.", "structures": "The lowest few forms of each molecule and the lowest path's saddles were relaxed in ωB97X-D3(BJ), in def2-TZVP with def2-SVP on C and H. So were that path's intermediates, and the reactants' complex and the deepest one where the potential binds them by over 34 kJ/mol, in one whole spin. That functional also gave the harmonic vibrations (by finite differences), the dipoles, the Mayer bond orders and the Hirshfeld charges, whose free atoms are spherical, spin-restricted Hartree–Fock ones.", "energies": "Single points on those structures in def2-TZVPD, with no counterpoise correction. ωB97M-V is the main method, and each molecule has the spin that is lowest in it. Open shells are unrestricted, and so is a singlet saddle, pair's complex or molecule with a partly filled d shell, where ωB97X-D3(BJ) finds that lower. Those states were tested for stability only in that functional, from which the others start. The d⁰ molecules of Cr, Ru and Os were tested too, unless a doubt says otherwise, but are taken as open shells only where all four functionals prefer that by 8 kJ/mol or more, since exact exchange favours it. Other singlet molecules are restricted and untested. r²SCAN has no exact exchange, and usually puts barriers too low. Spin–orbit coupling is left out, but for the levels of free O, OH and halogen atoms, which are from separate first-order PBE0 runs in our DFT code.", "CCSD(T)": "On restricted Hartree–Fock orbitals with a frozen core, in def2-TZVPP, plus MP2's change on going to def2-QZVPP. It isn't extrapolated to a complete basis. Transition metals' outer s and p shells, and the d shells of Ga to Br and In to I, are correlated in these valence bases with no counterpoise correction, which overbinds their saddles and complexes (by up to 26 kJ/mol, or 39%, in a few tests in MP2).", "thermal_terms": "Ideal gases at 1 bar, of rigid rotors with unscaled harmonic vibrations, each in one conformer. The entropy of modes under about 100 cm⁻¹ is damped by Grimme's formula. All the methods share these terms.", "rates": "Transition-state theory from the free reactants over each saddle, with Eckart's tunnelling. That is in series with their meeting, as hard spheres 5 Å across, and with the products' parting, by detailed balance with such a meeting (or for a single product, with its falling apart at kT/h). They're forward rates, in the limit of high pressure, with any complex in a steady state. An error of 10 kJ/mol changes one eightfold at 300 °C. The shared entropies' error can be tenfold too, and isn't in the spread."}, "known_errors": ["Against measurements on small molecules, ωB97M-V missed three of our five marks. Its reaction enthalpies are off by 7 kJ/mol on average (8%) in 27 cases with no transition metal, which passed, and by 20 (24%) in 14 with one, which missed. Its 16 rates of abstraction are off threefold on average, which passed. Its 12 other rates are off twentyfold, and their changes between like cases by 106%, which missed. The worst are its only two of transition metals: Ti(NMe2)4 with NH3 is ten million times too slow, for no known reason, and Fe(CO)4 with H2, which changes spin, 20,000 times too fast. Its 20 activation energies are off by 7 kJ/mol (42%), which missed. In that order CCSD(T), which lacks that Ti case, is off by 6%, 16%, elevenfold, eightfold and 21%. Four more cases have no calculated rate. Nearly all the rates are of silanes and germanes, and none is of Mo, W, Ru, Rh or Ir, nor of an exchange between centres, a silylation, an addition to an oxo or a transfer of O.", "In 47 random cases with a rate, most of them small, a separate search from other random starts gave one over ten times higher in 1 (2%), by 300,000 times, and over ten times lower in 2.", "DFT refines only the potential's lowest saddle for a stage, unless that fails. "], "molecules": {"Nb(CH3O)Cl4": {"spin": "singlet", "reacting_bonds": ["Nb–Cl 2.27 Å, order 1.08"], "charges_e": ["Nb +0.78"], "dipole_D": 4.35, "symmetry_number": 1}, "CH3OH": {"spin": "singlet", "reacting_bonds": ["H–O 0.96 Å, order 0.98"], "dipole_D": 1.78, "symmetry_number": 1}, "Nb(CH3O)2Cl3": {"spin": "singlet", "reacting_bonds": ["Nb–O 1.85 Å, order 1.08"], "charges_e": ["Nb +0.82"], "dipole_D": 1.23, "symmetry_number": 2}, "HCl": {"spin": "singlet", "reacting_bonds": ["H–Cl 1.28 Å, order 0.99"], "dipole_D": 1.26, "symmetry_number": 1}}, "reaction_enthalpy_at_298_K_kJ_mol": {"ωB97M-V": -30.8, "PW6B95-D3(BJ)": -26.1, "PBE0-D3(BJ)": -24.5, "r²SCAN-D4": -29.3, "CCSD(T)": -32.3, "range": "7.8 kJ/mol, 27% of their mean size", "signs": "agree"}, "of_which_zero_point_kJ_mol": -9.1, "reaction_entropy_at_298_K_J_mol_K": -26.7, "ωB97M-V_reaction_free_energy_at_1_bar_kJ_mol": {"100 °C": -20.6, "200 °C": -17.6, "300 °C": -14.8, "400 °C": -11.9}, "paths": [{"whole_spin": "singlet", "tries": 176, "path": "The lowest found. A lower one may exist.", "stages": [{"saddle_between": "the reactants' complex and the products' complex, by descents on the potential, whose saddle is like this one", "imaginary_mode_cm-1": "480i", "enthalpy_over_the_free_reactants_at_298_K_kJ_mol": {"ωB97M-V": -11.4, "PW6B95-D3(BJ)": -4.8, "PBE0-D3(BJ)": -9.5, "r²SCAN-D4": -19.4, "CCSD(T)": -11.2, "range": "14.6 kJ/mol, 130% of their mean size", "signs": "agree"}, "of_which_zero_point_kJ_mol": -8.0, "entropy_at_298_K_J_mol_K": -171.0, "parting": ["Nb–Cl 2.79 Å, order 0.45", "H–O 1.43 Å, order 0.20"], "forming": ["Nb–O 1.98 Å, order 0.75", "H–Cl 1.41 Å, order 0.70"], "charge_on_the_first_reactants_atoms_e": 0.0, "structure_Å": "Nb 0.00 0.00 0.00; C -0.61 0.18 3.04; H -1.59 0.68 3.10; H -0.57 -0.65 3.76; H 0.20 0.90 3.24; O -0.43 -0.35 1.74; Cl -1.94 -0.93 -0.85; Cl -1.61 2.26 0.31; Cl 1.39 -1.66 -0.63; Cl 1.70 1.40 0.85; C 1.12 1.82 -2.28; H 1.90 1.07 -2.49; H 0.73 2.22 -3.22; H 1.56 2.63 -1.68; O 0.05 1.21 -1.57; H -0.88 2.05 -0.87"}], "lowest_complexes_found": [{"what": "the reactants' complex", "enthalpy_over_the_free_reactants_at_298_K_kJ_mol": {"ωB97M-V": -87.1, "PW6B95-D3(BJ)": -78.8, "PBE0-D3(BJ)": -77.0, "r²SCAN-D4": -79.3, "range": "10.1 kJ/mol, 13% of their mean size", "signs": "agree"}, "entropy_at_298_K_J_mol_K": -156.7, "parting": ["Nb–Cl 2.36 Å, order 0.97", "H–O 0.97 Å, order 0.92"], "forming": ["Nb–O 2.27 Å, order 0.34", "H–Cl 2.45 Å, order 0.03"], "charge_on_the_first_reactants_atoms_e": -0.18}]}], "rates": {"°C": [100, 200, 300, 400], "log10_rate_constant_cm3_per_molecule_and_s": {"ωB97M-V": [-13.8, -14.0, -14.0, -14.1], "PW6B95-D3(BJ)": [-14.7, -14.7, -14.7, -14.6], "PBE0-D3(BJ)": [-14.1, -14.2, -14.2, -14.2], "r²SCAN-D4": [-12.7, -13.1, -13.3, -13.5], "CCSD(T)": [-13.8, -14.0, -14.1, -14.1], "range": [2.0, 1.6, 1.4, 1.1]}, "ωB97M-V_log10_chance_per_collision": [-4.4, -4.6, -4.8, -4.8], "ωB97M-V_limited_at_300_°C_by": "a saddle", "ωB97M-V_tunnelling_factor_at_the_highest_saddle": [1.0, 1.0, 1.0, 1.0]}, "doubts": ["Some of these results are doubtful; see the notes after them."], "notes_on_the_results": {"doubts": ["Its highest saddle lies below the free reactants in electronic energy, where transition-state theory overstates the rate. No barrier was sought on the way into the complex before it."]}, "run_times": ["search over shapes, conformers and spins, with the learned potential OrbMol-v2, 4 runs (2 to 14 atoms): 10 to 89 s each on 4 vCPUs (AMD EPYC).", "ωB97X-D3(BJ) relaxations and vibrations, and single points in four functionals, in PySCF, 2 runs (10 to 14 atoms): 840 to 2,437 s each on 8 vCPUs (AMD EPYC, Intel Xeon).", "ωB97X-D3(BJ) relaxations and vibrations, and single points in four functionals, in PySCF, 2 runs (2 to 6 atoms): 8 to 31 s each on 4 vCPUs (AMD EPYC).", "search for a reaction's path, with the learned potential OrbMol-v2, 2 runs (16 atoms): 230 to 347 s each on 16 vCPUs (AMD EPYC, Intel Xeon).", "ωB97X-D3(BJ) saddle search and vibrations, and single points in four functionals, in PySCF (16 atoms): 1,390 s on 16 vCPUs (AMD EPYC).", "ωB97X-D3(BJ) relaxation of a complex, its vibrations, and single points in four functionals, in PySCF (16 atoms): 1,804 s on 16 vCPUs (AMD EPYC).", "CCSD(T) in a triple-zeta basis, and MP2 in that and a quadruple-zeta one, in PySCF, 2 runs (14 to 16 atoms): 3,486 to 10,961 s each on 32 vCPUs (Intel Xeon).", "CCSD(T) in a triple-zeta basis, and MP2 in that and a quadruple-zeta one, in PySCF (10 atoms): 2,879 s on 16 vCPUs (AMD EPYC).", "CCSD(T) in a triple-zeta basis, and MP2 in that and a quadruple-zeta one, in PySCF, 2 runs (2 to 6 atoms): 4 to 21 s each on 4 vCPUs (AMD EPYC)."]}